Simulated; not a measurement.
{"film": "amorphous In–Ga–Zn oxide (In:Ga:Zn = 2:3:1)", "defect": "an oxygen vacancy", "series": "Oxygen vacancies in amorphous In–Ga–Zn oxide (In:Ga:Zn = 2:3:1), from site to site", "method": "Plane-wave PAW DFT in our DFT code, at the one k-point (¼, ¼, ¼) and at the film's own fixed lattice. r²SCAN found the structures, with the middle of a smooth cutoff at 330 eV in the searches and then at 540 eV. HSE06, DD-PBE0 and HISS are single points at those structures, at 510 eV. DD-PBE0 has 1/ε∞ = 0.282 of exact exchange, by the film's calculated ε∞, and HISS is a double range-separated hybrid. An even number of electrons was relaxed without spin, and then tested for a lower magnetic state in r²SCAN, but in the hybrids only at saddles with a narrow gap. \"HSE06, relaxed\" is no single point, but has each structure converged again in HSE06. At each charge DFT relaxed starting structures about the site, and for a full shell that stayed there a learned potential proposed more. The lowest form at the site was taken, which needn't be the lowest in the cell. Where hops were searched, it then settled, step by step, into any lower minimum that it reaches with its electrons kept, either over less than 0.2 eV or, if that minimum is no hop away, by a way no higher than its lowest hop. Values are for the settled form unless they say otherwise. A vacancy lies at that O site of the perfect film which is left over when all O are matched to those by the least movement, so it can move while trapped electrons stay on some of the same metals. An ionised one often settles at another site, and its main level then includes that move. Annealing, which wasn't done, would let an ionised one find lower sites and the glass close up further about it, and so raise its levels. A hop moves an O or H by over 1.5 Å to another site, or changes what an H is bonded to. It keeps any trapped electrons at every minimum and saddle on its way, and in r²SCAN has a barrier back of at least 0.15 eV. Its barrier is r²SCAN's highest saddle over the start, with no zero-point energy or correction for images. Where it has several, those within 0.1 eV of that one were tested too, and some lower ones, as where its prefactor is large. Its rate adds the waiting time over any of them that lengthens the wait by a quarter or more in some method. An untested one may still be the slowest. A rate is along that one way, and counts no time in any minimum but the start. A hop's end may fall further. A single hop may be undone, so these aren't the activation energies of diffusion. Climbing-image nudged elastic bands (NEBs) ran towards the likeliest neighbouring minima. A saddle was sought at each hump, and any that converged was relaxed down both sides, until saddles, or NEBs with no hump, joined the two ends, or a few rounds had run. The lowest hops found are given, with each sort of end in turn. Rates are from harmonic transition-state theory with quantum modes and no thermal expansion, times Skodje and Truhlar's tunnelling factor for a parabolic barrier. A prefactor is one saddle's rate divided by exp(−barrier/kT), so it includes the zero-point energy, which the barrier leaves out. Every method's rate has r²SCAN's prefactor, in which any other mode within 15 cm⁻¹ of zero counts as 15. The modes are the whole cell's, at the lower cutoff. Structures and charges are r²SCAN's. In, Ga and Zn count as bonded to O within 2.65, 2.35 and 2.5 Å, and to H within 2.45, 2.2 and 2.25. A bond to O is broken or made if it passes that by 0.15 Å on both sides. Coordinates are in Å from the O, the vacant site, the H or the middle of two H.", "film's_making": "The film is modelled by 8 cubic, periodic and stoichiometric cells of 174 atoms, with no surface and no hydrogen of their own. A learned potential cooled each from a melt, at 10 K/ps from 1,900 to 700 K, at no pressure. r²SCAN relaxed the cells to zero pressure, though a cube keeps a shear stress of about 1 GPa, and aged them: it put a vacancy (neutral, and +2) or a proton at each O, or a hydride beside each metal atom, relaxed, undid that and relaxed again, and kept any form that was over 0.04 eV lower with no O–O or metal–metal bond. A wider search can still find lower ones. A sputtered or ALD film isn't made so, and its structure may differ.", "known_errors": "At 34 sites r²SCAN's search was repeated with twice the effort and another seed. Of their 50 lowest barriers, 37 stayed within 0.05 eV. The rest moved by a median of 24%, and three several-fold, mostly as the defect began in another form. At the full cutoff and with opposite finite differences, 12 hops' r²SCAN prefactors moved by 0.08 of a decade (root mean square; 20%), but the harmonic approximation itself wasn't tested. Converged again in cells eight times as large, in r²SCAN at the lower cutoff, 61 barriers moved by 0.10 eV (root mean square; 12% of their mean), and most where the defect rearranges the film widely. Nine more had saddles whose filled level lay over r²SCAN's conduction edge or within 0.3 eV of it, and at least four of those ionised. Even with their electrons kept at the defect, the nine fell by 25% on average (17% in HSE06 at those structures), and two by over 75%. At the same structures, 31 r²SCAN barriers differed in VASP by 0.05 eV (root mean square; 6%). Against the RPA at the same structures, 36 barriers of defects with H were on average 12% lower in r²SCAN, and 7 to 8% in HSE06 and DD-PBE0, while HISS's scattered by 12%. For 24 of bare vacancies, the root mean square difference was 5% in HSE06 and DD-PBE0, 10% in r²SCAN and 14% in HISS. ", "lab_check": "We found no measured barrier or rate that is known to be this defect's, so these values are unchecked. Models of films' anneals and transistors' drift that were built on like calculations have missed their tests against measurements.", "cell": {"atoms": "In24 Ga36 Zn12 O102", "side_Å": 12.98, "film's_density_g/cm³": 5.81}, "site": "cell 7, site 93 (In3), an O that was chosen at random, apart from its cell's others", "charges": [{"charge": "+2", "start": {"vacant_O_site_in_the_perfect_film,_which_isn't_the_chosen_one": {"its_metals_(and_how_many_O_each_has)": "Ga at 1.81 Å (4 O), Zn at 1.85 Å (4 O), In at 2.06 Å (5 O)", "Bader_charge_e": -1.3, "electron's_potential_energy_over_the_mean_at_O_eV": 0.57}}, "search": "19 relaxations at neighbouring places, 25 NEBs and 28 saddles", "hops": [{"hop": "the vacancy moves", "saddles_on_the_way": 2, "film's_change": {"furthest_move": "O by 2.19 Å", "move_over_0.5_Å": "5 O, 1 Zn and 1 Ga", "bonds_broken": "2 In–O, 2 Ga–O and 1 Zn–O", "bonds_made": "1 In–O and 1 Zn–O"}, "saddle": {"its_unstable_mode_moves_most": "O", "moving_O's_metals": "Zn at 1.86 Å (4 O), In at 1.97 Å (5 O)", "atoms_within_3.5_Å_of_the_moving_O_xyz": "O 0.00 0.00 0.00; Zn 0.12 -1.14 1.46; In 1.25 0.51 -1.43; O 0.42 0.45 2.74; Ga 0.84 1.98 1.84; O -0.24 2.01 -2.21; O -0.42 2.94 0.95; O 2.09 -1.85 1.42; O -2.66 0.72 1.62; O -0.36 -3.03 1.02; O 2.43 1.91 0.92; O 3.08 -0.59 -0.79; O 1.09 -0.91 -2.98; O -2.72 -1.91 -0.48; In 3.24 0.05 1.24", "imaginary_wavenumber_cm⁻¹": 116}, "end": {"metals_about_the_emptied_site": "In2Zn"}, "end_over_the_start_eV": {"r²SCAN": 0.3, "HSE06": 0.22, "DD-PBE0": 0.2, "HISS": 0.06}, "barrier_eV": {"r²SCAN": 0.92, "HSE06": 0.88, "DD-PBE0": 0.88, "HISS": 0.8, "HSE06, relaxed": 0.88}, "barrier's_range_across_methods": {"eV": 0.12, "percent_of_their_mean": 14}, "zero-point_change_eV": 0.01, "rates": {"100 °C": {"prefactor_THz": 4.9, "log10_of_the_rate_per_second": {"r²SCAN": 0.3, "HSE06": 0.7, "DD-PBE0": 0.9, "HISS": 1.9, "HSE06, relaxed": 0.8}, "range_in_decades": 1.7}, "250 °C": {"prefactor_THz": 5.7, "log10_of_the_rate_per_second": {"r²SCAN": 3.9, "HSE06": 4.2, "DD-PBE0": 4.3, "HISS": 5.1, "HSE06, relaxed": 4.3}, "range_in_decades": 1.2}, "400 °C": {"prefactor_THz": 6.2, "log10_of_the_rate_per_second": {"r²SCAN": 5.9, "HSE06": 6.2, "DD-PBE0": 6.2, "HISS": 6.8, "HSE06, relaxed": 6.2}, "range_in_decades": 0.9}}, "notes": ["At the end, relaxing in HSE06 led to another structure, with a move of 0.8 Å, so that has no value."]}, {"hop": "the vacancy moves", "saddles_on_the_way": 1, "film's_change": {"furthest_move": "O by 1.69 Å", "move_over_0.5_Å": "5 O, 1 Ga, 2 In and 1 Zn", "bonds_broken": "3 In–O and 1 Zn–O", "bonds_made": "3 In–O, 1 Ga–O and 2 Zn–O"}, "saddle": {"its_unstable_mode_moves_most": "O", "moving_O's_metals": "Ga at 1.92 Å (4 O), In at 2.15 Å (5 O), In at 2.43 Å (6 O), In at 2.47 Å (6 O)", "atoms_within_3.5_Å_of_the_moving_O_xyz": "O 0.00 0.00 0.00; Ga 1.56 1.11 0.05; In -0.64 0.70 1.93; In -1.75 -0.96 -1.38; In 0.90 -2.12 0.91; O -1.05 -2.44 0.07; O 1.54 1.09 1.97; O 2.14 0.73 -1.68; O -0.69 -1.39 2.51; O -0.86 0.20 -3.00; O -2.57 1.39 1.41; O 1.54 2.97 0.10; Zn -1.36 2.00 -2.38; O 2.95 -1.66 0.46", "imaginary_wavenumber_cm⁻¹": 56}, "end": {"metals_about_the_emptied_site": "In2GaZn"}, "end_over_the_start_eV": {"r²SCAN": 0.62, "HSE06": 0.66, "DD-PBE0": 0.68, "HISS": 0.82, "HSE06, relaxed": 0.65}, "barrier_eV": {"r²SCAN": 0.97, "HSE06": 1.07, "DD-PBE0": 1.11, "HISS": 1.27, "HSE06, relaxed": 1.07}, "barrier's_range_across_methods": {"eV": 0.3, "percent_of_their_mean": 27}, "zero-point_change_eV": -0.06, "rates": {"100 °C": {"prefactor_THz": 58.0, "log10_of_the_rate_per_second": {"r²SCAN": 0.7, "HSE06": -0.7, "DD-PBE0": -1.2, "HISS": -3.3, "HSE06, relaxed": -0.7}, "range_in_decades": 4.0}, "250 °C": {"prefactor_THz": 46.0, "log10_of_the_rate_per_second": {"r²SCAN": 4.3, "HSE06": 3.4, "DD-PBE0": 3.0, "HISS": 1.5, "HSE06, relaxed": 3.4}, "range_in_decades": 2.8}, "400 °C": {"prefactor_THz": 42.0, "log10_of_the_rate_per_second": {"r²SCAN": 6.4, "HSE06": 5.6, "DD-PBE0": 5.3, "HISS": 4.1, "HSE06, relaxed": 5.6}, "range_in_decades": 2.2}}}, {"hop": "the vacancy moves", "saddles_on_the_way": 3, "film's_change": {"furthest_move": "O by 2.74 Å", "move_over_0.5_Å": "10 O, 1 In and 1 Ga", "bonds_broken": "5 In–O, 3 Ga–O and 2 Zn–O", "bonds_made": "4 In–O, 4 Ga–O and 3 Zn–O"}, "saddle": {"its_unstable_mode_moves_most": "O", "moving_O's_metals": "Ga at 1.82 Å (4 O), Zn at 1.93 Å (4 O)", "atoms_within_3.5_Å_of_the_moving_O_xyz": "O 0.00 0.00 0.00; Ga -1.38 -1.13 -0.38; Zn 0.70 1.30 1.24; O 2.19 -0.32 1.32; Ga 1.03 -1.81 1.64; O -0.74 -1.86 -1.96; In 0.47 -0.30 -2.84; O -2.74 -0.06 -0.98; O 1.99 2.32 0.12; O -2.01 -2.05 1.06; O -1.02 0.51 2.90; O 2.23 -1.03 -1.96; O 1.13 -3.03 0.26; Ga -2.02 -1.06 2.58", "imaginary_wavenumber_cm⁻¹": 166}, "end": {"metals_about_the_emptied_site": "Ga2Zn"}, "end_over_the_start_eV": {"r²SCAN": -0.75, "HSE06": -0.69, "DD-PBE0": -0.66, "HISS": -0.49, "HSE06, relaxed": -0.7}, "barrier_eV": {"r²SCAN": 1.27, "HSE06": 1.35, "DD-PBE0": 1.39, "HISS": 1.51, "HSE06, relaxed": 1.35}, "barrier's_range_across_methods": {"eV": 0.24, "percent_of_their_mean": 17}, "zero-point_change_eV": -0.06, "rates": {"100 °C": {"prefactor_THz": 110.0, "log10_of_the_rate_per_second": {"r²SCAN": -3.1, "HSE06": -4.2, "DD-PBE0": -4.7, "HISS": -6.3, "HSE06, relaxed": -4.2}, "range_in_decades": 3.2}, "250 °C": {"prefactor_THz": 91.0, "log10_of_the_rate_per_second": {"r²SCAN": 1.7, "HSE06": 0.9, "DD-PBE0": 0.6, "HISS": -0.6, "HSE06, relaxed": 1.0}, "range_in_decades": 2.3}, "400 °C": {"prefactor_THz": 85.0, "log10_of_the_rate_per_second": {"r²SCAN": 4.4, "HSE06": 3.8, "DD-PBE0": 3.5, "HISS": 2.6, "HSE06, relaxed": 3.8}, "range_in_decades": 1.8}}}]}, {"charge": "0", "start": {"vacant_O_site_in_the_perfect_film": {"its_metals_(and_how_many_O_each_has)": "In at 2.05 Å (4 O), In at 2.08 Å (5 O), In at 2.11 Å (5 O)", "Bader_charge_e": -1.28, "electron's_potential_energy_over_the_mean_at_O_eV": 0.71}, "trapped_electrons": {"of_the_highest_filled_level": "In with 3 O has 22% (and gains 0.72 e), In with 4 O has 10% (and gains 0.32 e), In with 4 O has 6% (and gains 0.16 e)", "closest_of_those_metals": "In–In at 2.84 Å, against 3.33 in the perfect film"}}, "search": "12 relaxations at neighbouring places, 12 NEBs and 13 saddles", "ionising": "It can give electrons to the conduction band. In r²SCAN the lowest such way found has its top 0.62 eV over the start. That is only an upper bound, and has no rate, since the band lies well over its true edge at this k-point. That way is lower than any hop that was found at this charge, so in r²SCAN it would probably ionise first.", "hops": [{"hop": "the vacancy moves", "saddles_on_the_way": 1, "film's_change": {"furthest_move": "O by 2.27 Å", "move_over_0.5_Å": "1 O and 1 In", "bonds_broken": "1 Ga–O", "bonds_made": "1 In–O"}, "saddle": {"its_unstable_mode_moves_most": "O", "moving_O's_metals": "In at 2.07 Å (4 O), In at 2.10 Å (4 O), In at 2.50 Å (4 O)", "atoms_within_3.5_Å_of_the_moving_O_xyz": "O 0.00 0.00 0.00; In 1.12 -1.70 0.37; In -1.68 0.59 1.11; In 1.67 1.39 1.23; Ga -0.61 -1.35 -2.08; O 1.19 2.02 -1.57; O -0.17 -2.80 1.58; Ga 0.11 1.38 -2.92; O -1.81 -0.73 2.65; O 2.27 -2.01 -1.36; O 3.24 0.72 0.04; O -3.34 0.12 -0.06; O 0.16 -0.41 -3.45; O -1.67 2.57 1.68", "imaginary_wavenumber_cm⁻¹": 353}, "end": {"trapped_electrons": {"of_the_highest_filled_level": "Ga with 3 O has 25% (and gains 0.73 e), In with 4 O has 15% (and gains 0.44 e)", "closest_of_those_metals": "Ga–In at 2.65 Å, against 3.34 in the perfect film"}, "metals_about_the_emptied_site": "In2Ga"}, "end_over_the_start_eV": {"r²SCAN": 0.3, "HSE06": 0.37, "DD-PBE0": 0.37, "HISS": 0.4}, "barrier_eV": {"r²SCAN": 1.98, "HSE06": 2.26, "DD-PBE0": 2.41, "HISS": 2.77, "HSE06, relaxed": 2.24}, "barrier's_range_across_methods": {"eV": 0.79, "percent_of_their_mean": 34}, "zero-point_change_eV": -0.07, "rates": {"100 °C": {"prefactor_THz": 250.0, "log10_of_the_rate_per_second": {"DD-PBE0": -18.2, "HISS": -23.0, "HSE06, relaxed": -15.8}, "range_in_decades": 7.2}, "250 °C": {"prefactor_THz": 200.0, "log10_of_the_rate_per_second": {"DD-PBE0": -8.9, "HISS": -12.4, "HSE06, relaxed": -7.3}, "range_in_decades": 5.1}, "400 °C": {"prefactor_THz": 180.0, "log10_of_the_rate_per_second": {"DD-PBE0": -3.8, "HISS": -6.5, "HSE06, relaxed": -2.5}, "range_in_decades": 4.0}}, "notes": ["At the saddle, in r²SCAN and HSE06, the highest filled level lies over the conduction edge or within 0.3 eV of it, so in a larger cell the band may take its electrons.", "At the end, relaxing in HSE06 led to another structure, with a move of 0.6 Å, so that has no value."]}]}], "note_on_the_runs": "A run of rough relaxations has up to four, with the time of all and the steps of the longest.", "run_times": ["rough r²SCAN relaxations of a search, in our DFT code, 10 runs (173 atoms): 351 to 1,080 s each on 4 vCPUs (AMD EPYC, Intel Xeon).", "rough r²SCAN bands, with their saddles and descents, in our DFT code, 37 runs (173 atoms): 116 to 1,396 s each on 8 vCPUs (AMD EPYC, AMD EPYC 9755, Intel Xeon).", "r²SCAN saddle search and single point, in our DFT code, 5 runs (173 atoms): 220 to 334 s each on 8 vCPUs (AMD EPYC).", "single points in HSE06, DD-PBE0, HISS, with the search for lower states, in our DFT code, 6 runs (173 atoms): 694 to 3,282 s each on 16 vCPUs (AMD EPYC).", "HSE06 saddle search and single point, in our DFT code, 3 runs (173 atoms): 826 to 4,194 s each on 16 vCPUs (AMD EPYC, Intel Xeon).", "r²SCAN relaxation and single point, in our DFT code, 4 runs (173 atoms): 202 to 273 s each on 8 vCPUs (AMD EPYC).", "HSE06 relaxation and single point, in our DFT code, 3 runs (173 atoms): 416 to 622 s each on 16 vCPUs (AMD EPYC, Intel Xeon).", "the whole cell's rough r²SCAN force constants, by finite differences, in our DFT code, 3 runs (173 atoms): 183 to 334 s each on one H100.", "the whole cell's rough r²SCAN force constants, by finite differences, in our DFT code, 3 runs (173 atoms): 13,218 to 26,910 s each on 4 vCPUs (AMD EPYC, Intel Xeon).", "single points in HSE06, DD-PBE0, HISS, with the search for lower states, in our DFT code, 2 runs (173 atoms): 40 to 43 s each on one H100.", "HSE06 saddle search and single point, in our DFT code (173 atoms): 39 s on one H100.", "HSE06 relaxation and single point, in our DFT code (173 atoms): 42 s on one H100."]}